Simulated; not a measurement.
{"formula": "BiCu3S4", "space_group": "I-42m", "property": "pair of antisites", "of": {"defect": "Bi and Cu on each other's sites", "charge": 0}, "method": {"name": "r²SCAN supercell, relaxed in a fixed cell", "program": "dft", "known_error": "It wasn't checked against measurement; in our tests larger cells changed it by up to 0.52 eV, and may change it by more where the two atoms aren't neighbours or leave their sites."}, "notes": ["Two nearby atoms of unlike elements, from among Bi and Cu, were exchanged in a supercell of 48 atoms that repeats every 10.2 Å, and all atoms were relaxed in the fixed cell.", "An element's sites are numbered in the order in which the structure lists them.", "The values leave out spin–orbit coupling."], "values": {"energy_to_exchange_two_nearby_atoms_eV": 0.76}, "structure": {"cell": {"a": 5.478, "c": 10.772}, "sites": [["Bi", "2a", 0, 0, 0], ["Cu", "2b", 0, 0, 0.5], ["Cu", "4d", 0, 0.5, 0.25], ["S", "8i", 0.2212, 0.2212, 0.3613]], "relaxed_in": "r²SCAN", "starting_structure": "a guess, made by putting other elements into another crystal's structure, and relaxing or resizing it with learned potentials"}, "ground_state": {"method": "r²SCAN", "program": "dft", "energy_above_hull_meV_per_atom": 35, "magnetic_order": "none"}, "notes_on_the_results": {"notes": ["The cheapest pair is Bi–Cu2 (3.84 Å), whose exchange takes 0.76 eV.", "The mean distance to the atoms that were nearest to each site goes from 2.63 to 2.28 Å with Cu on Bi's site (4 S) and from 2.29 to 2.69 Å with Bi on Cu2's site (4 S, which end at 2.60 to 2.86 Å). The distances that shorten by 0.4 Å or more, to under 3.6 Å, are 1 S–S from 3.90 to 3.46 Å and 1 S–S from 4.27 to 3.54 Å.", "A learned potential (PET-OMat) gave DFT its first guesses, and found no other low minimum by pushing the atoms around this pair, leaving aside any in which it goes back. Also relaxed: Bi–Cu1 (3.87 Å), 0.11 eV higher."]}, "run_times": {"this_property": ["The learned potential PET-OMat, relaxations of a supercell with an antisite pair (48 atoms, 2 defect positions): 36 s on 16 vCPUs (AMD EPYC).", "r²SCAN relaxation in a fixed cell, 3 runs (48 atoms, 3×3×3 k-mesh): from 67 s (5 steps) to 1.8 min (8 steps) on 16 vCPUs (AMD EPYC), summing to 4.2 min.", "r²SCAN single point, 7 runs: from 34 s (8 atoms, 1,050 k-points) to 3.6 min (48 atoms, 175 k-points) on 16 vCPUs (AMD EPYC), summing to 15 min.", "r²SCAN single point (8 atoms, 162 k-points): 22 s on 4 vCPUs (AMD EPYC).", "Together these used 5.3 vCPU-hours.", "Its runs, timed or not, include those on the perfect crystal."]}}